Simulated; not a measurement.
{"formula": "Ba3Sc2TeO9", "space_group": "P6_3mc", "property": "lattice thermal conductivity", "of": {"temperature_K": 300}, "method": {"name": "the phonons' Boltzmann equation with three-phonon, four-phonon and isotope scattering, and wave-like tunnelling between branches, on forces from r²SCAN", "program": "The DFT code, phono3py 4.13 and FourPhonon 1.3, with our own scripts for the force constants", "known_error": "In our test of r²SCAN near 300 K on 44 crystals that are bonded in three dimensions, it lay typically 13% above single crystals' measured values and 50% above polycrystals', and one in ten was off by a factor of 2."}, "notes": ["The crystal is taken as perfectly ordered, and any mixing of its elements on one kind of site, as in a solid solution, would usually lower the conductivity, and greatly if their masses differ widely.", "The conductivity is a mean over directions, for the perfect lattice as it is at 0 K, whether or not that survives to this temperature.", "The force constants were fitted to the forces in 48 randomly displaced supercells, with Born charges found by perturbation theory with r²SCAN.", "The strongest bonds set the cubic forces' share, which says little of a loosely held atom.", "The carriers' medians are weighted by the heat that each mode carries, and that of the free path needn't be the product of the other two. These medians follow whichever modes still carry the heat, so more scattering can raise them.", "Branches are counted from the lowest at each wavevector.", "The phonons' mesh has 147 wavevectors, and a listed mode's share of the heat is that of all its equivalent wavevectors together. The modes nearest Γ also stand for the longer waves that the mesh misses, so their shares, and those of the lowest frequencies, depend on the mesh. The four-phonon rates are sampled at random, so the lifetime and share of a mode that is scattered mostly that way can be far off.", "Tunnelling between branches is in the conductivity, and is left out of the shares of the heat and of the medians.", "An element's sites are numbered in the order in which the structure lists them.", "Wavevectors q are in the reciprocal axes of the conventional cell.", "The values leave out spin–orbit coupling.", "The remaining notes are on the crystal's structure and ground state.", "The gap in r²SCAN is typically 20 to 30% too narrow, by our tests."], "structure": {"cell": {"a": 5.89, "c": 14.598}, "sites": [["Ba", "2a", 0, 0, 0], ["Ba", "2b", "1/3", "2/3", 0.1515], ["Ba", "2b", "1/3", "2/3", 0.836], ["Sc", "2a", 0, 0, 0.2405], ["Sc", "2b", "1/3", "2/3", 0.5986], ["Te", "2b", "1/3", "2/3", 0.4018], ["O", "6c", 0.1631, 0.8369, 0.6629], ["O", "6c", 0.1765, 0.8235, 0.3286], ["O", "6c", 0.4838, 0.5162, 0.4839]], "relaxed_in": "r²SCAN", "starting_structure": "a guess, made by putting other elements into another crystal's structure, and relaxing or resizing it with learned potentials"}, "values": {"conductivity_W_per_m_K": 2.1, "conductivity_by_axis_W_per_m_K": {"a": 2.3, "b": 2.3, "c": 1.7}, "isotopically_pure_conductivity_W_per_m_K": 2.1, "conductivity_in_100_nm_grains_W_per_m_K": 1.8, "conductivity_by_axis_within_one_100_nm_grain_W_per_m_K": {"a": 2.1, "b": 2.1, "c": 1.4}, "frequency_below_which_heat_is_carried_in_100_nm_grains_cm-1": {"50%": 75, "90%": 307}, "percent_of_heat_by_the_lowest_three_branches_in_100_nm_grains": 36, "lattice_thermal_diffusivity_mm2_per_s": 0.92, "isochoric_heat_capacity_MJ_per_m3_K": 2.28, "heat_carriers": {"median_free_path_nm": 8.8, "median_speed_km_per_s": 2.6, "median_lifetime_ps": 3.5, "percent_of_heat_capacity_that_carries_half_the_heat": 1.2}, "frequency_below_which_heat_is_carried_cm-1": {"50%": 60, "90%": 287}, "percent_of_heat_by_frequency_cm-1": {"0 to 50": 31, "50 to 100": 32, "100 to 150": 13, "150 to 200": 4, "200 to 250": 5, "250 to 300": 6, "300 to 350": 2, "350 to 400": 2, "over 400": 5}, "percent_of_heat_by_branch": {"1": 11, "2": 17, "3": 13, "4": 3, "5": 13, "6": 0, "7 to 90": 43}, "modes_that_carry_the_most_heat": [{"branch": 3, "at": "q = (1/7, 0, 0)", "equivalent_wavevectors": 6, "frequency_cm-1": 53, "speed_km_per_s": 5.1, "lifetime_ps": 8.4, "percent_of_heat": 10.3}, {"branch": 5, "at": "q = (0, 0, 1/3)", "equivalent_wavevectors": 2, "frequency_cm-1": 45, "speed_km_per_s": 5.3, "lifetime_ps": 18, "percent_of_heat": 7.2}, {"branch": 2, "at": "q = (1/7, 0, 1/3)", "equivalent_wavevectors": 12, "frequency_cm-1": 40, "speed_km_per_s": 2.9, "lifetime_ps": 9.6, "percent_of_heat": 6.4}, {"branch": 2, "at": "q = (1/7, 0, 0)", "equivalent_wavevectors": 6, "frequency_cm-1": 31, "speed_km_per_s": 3.0, "lifetime_ps": 12, "percent_of_heat": 5.1}, {"branch": 5, "at": "q = (1/7, 0, 1/3)", "equivalent_wavevectors": 12, "frequency_cm-1": 61, "speed_km_per_s": 4.2, "lifetime_ps": 3.7, "percent_of_heat": 4.9}, {"branch": 1, "at": "q = (1/7, 0, 1/3)", "equivalent_wavevectors": 12, "frequency_cm-1": 36, "speed_km_per_s": 2.9, "lifetime_ps": 5.5, "percent_of_heat": 3.6}, {"branch": 1, "at": "q = (1/7, 0, 0)", "equivalent_wavevectors": 6, "frequency_cm-1": 24, "speed_km_per_s": 2.8, "lifetime_ps": 8.2, "percent_of_heat": 3.1}, {"branch": 2, "at": "q = (1/7, 1/7, 1/3)", "equivalent_wavevectors": 12, "frequency_cm-1": 54, "speed_km_per_s": 2.4, "lifetime_ps": 4.7, "percent_of_heat": 1.8}], "heat_capacity_weighted_anharmonic_linewidth_percent_of_frequency": 3.2, "cubic_forces_at_classical_thermal_displacements_percent_of_harmonic": 15, "four_phonon_percent_of_heat_carrying_phonons_scattering": 18, "tunnelling_percent_of_conductivity": 24}, "ground_state": {"method": "r²SCAN", "program": "dft", "energy_above_hull_meV_per_atom": 0, "magnetic_order": "none"}, "notes_on_the_results": {"notes": ["The conductivity would be 19% higher without four-phonon scattering, and 2% lower in the relaxation-time approximation.", "Our own correction for the longest sound waves, which phono3py's mesh samples poorly, gives 13% of the conductivity.", "The grains' walls are taken to scatter every phonon. The conductivity in grains includes 0.51 W/(m K) of tunnelling, which was calculated again with the walls' scattering added to the modes' widths. The values by axis within one grain include tunnelling.", "Tunnelling isn't calculated again for the mean values without four-phonon scattering and with one isotope of each element, but is held at 0.51 W/(m K).", "By the fitted force constants, the lowest optical mode at Γ is 41 cm⁻¹, moving the atoms mostly perpendicular to c, with 100% of its kinetic energy on O (62% on O1 and 21% on O2); and the lowest mode of the waves that double the cell, at A, is 30 cm⁻¹, moving the atoms mostly perpendicular to c, with 53% of its kinetic energy on Ba (21% on Ba2 and 19% on Ba3), 20% on O, 16% on Te and 11% on Sc. Under 40 cm⁻¹ the fit can be off by tens of cm⁻¹, and can hide a weak instability. A mode can be low because its atoms are heavy, so these shares needn't show which atom is held most loosely.", "A separate calculation of its harmonic spectrum, by frozen waves, found no imaginary mode at its own wavevectors."]}, "run_times": {"this_property": ["Drawing of randomly displaced supercells: 3 s on 4 vCPUs (AMD EPYC).", "r²SCAN single point, 52 runs: from 9 s (90 atoms, 4 k-points) to 46 s (150 atoms, 6 k-points) on 16 vCPUs (AMD EPYC), summing to 19 min.", "r²SCAN DFPT permittivity and Born charges with their ground state (30 atoms, 32 k-points, further k-points of its own for the field's response): 28 s on 16 vCPUs (AMD EPYC).", "phono3py and FourPhonon, phonon Boltzmann transport with three-phonon scattering and randomly sampled four-phonon processes, after a fit of force constants to given forces (30 atoms, 147 three-phonon q-points): 4.6 min on 16 vCPUs (AMD EPYC).", "Together these used 6.4 vCPU-hours."]}}